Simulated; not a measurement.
{"formula": "ScSb2S4Br", "space_group": "C2/m", "property": "Bader charges", "method": {"name": "r²SCAN+rVV10, with Bader's analysis of the density", "program": "our DFT code", "known_error": "In our tests on over 100 crystals, our DFT code's and VASP's mean charges of an element differed by 0.01 e in the median, and by about 0.3 e at most, in perchlorates, where our DFT code's match a calculation with all the electrons."}, "notes": ["Sites are numbered by element in the order of the structure's list, and are given only where an element's atoms differ by 0.05 e or more.", "A Bader charge is not an oxidation state: in a salt it's usually smaller, and in an alloy it also counts how the atoms share the space.", "Our own script averages the atoms' charges, and gives any maximum of the density on a bond between two like atoms of a non-metal or metalloid to those atoms.", "The values leave out spin–orbit coupling.", "The remaining notes are on the crystal's structure and ground state.", "The gap in r²SCAN+rVV10 is typically 20 to 30% too narrow, by our tests."], "values": {"mean_charges_e": {"Sc": 1.88, "Sb": 1.29, "S": -0.94, "Br": -0.7}, "charges_of_unlike_sites_e": {"S1": -0.89, "S2": -0.89, "S3": -1.2, "S4": -0.77}, "mean_basin_volumes_Å3": {"Sc": 10.2, "Sb": 22.4, "S": 26.6, "Br": 36.2}}, "structure": {"cell": {"a": 20.238, "b": 3.82, "c": 11.735, "beta": 119.15}, "sites": [["Sc", "4i", 0.1646, 0, 0.4417], ["Sb", "4i", 0.206, 0, 0.0986], ["Sb", "4i", 0.454, 0, 0.2141], ["S", "4i", 0.0385, 0, 0.2162], ["S", "4i", 0.181, 0, 0.8704], ["S", "4i", 0.2913, 0, 0.6457], ["S", "4i", 0.3983, 0, 0.9735], ["Br", "4i", 0.3931, 0, 0.4637]], "relaxed_in": "r²SCAN+rVV10", "starting_structure": "a guess, made by putting other elements into another crystal's structure, and relaxing or resizing it with learned potentials"}, "ground_state": {"method": "r²SCAN+rVV10", "program": "our DFT code", "energy_above_hull_meV_per_atom": 0, "magnetic_order": "none"}, "run_times": {"this_property": ["Our DFT code, r²SCAN+rVV10 single point with Bader charges (16 atoms, 120 k-points): 8 s on 16 vCPUs (AMD EPYC)."]}}